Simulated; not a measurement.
{"material": "P-6m2 GaSe(0001) on Ibam SiS₂(100)", "family": "junctions of semiconductors and insulators", "design": {"substrate": "SiS2", "film": "GaSe", "fit": 1}, "method": "One abrupt interface between two stoichiometric slabs in vacuum, at 0 K, with the film strained to the substrate. Indices are on the axes of each space group's standard setting. Each crystal was relaxed beforehand in r²SCAN+rVV10 in VASP. The learned potential PET-MAD ranked its faces and endings, and with D3 chose the arrangement, and but for magnetic metals and some other magnets set the film's thinning and inner displacements and each slab's far face, which DFT holds as they are. r²SCAN+rVV10 in our DFT code (PAW, 480 eV, dipole correction) relaxed up to 6 Å on each side of the interface, and the same atoms of each slab alone, for up to three pairs of endings. The values are those of the pair with the highest work of separation less the cost of its two cuts, which is the potential's less what the bare slabs gain in DFT. Band edges are those of the unstrained bulk crystals in HSE06, plus any spin–orbit shift from r²SCAN in VASP, lined up by the atoms' potentials in each slab's middle, and followed to the interface along any field there.", "check_against_measurements": {"summary": "The valence offsets were compared with published measurements on 103 pairs, whatever face was measured, and the conduction offsets on 40, many of them derived from measured gaps. They were 0.91 and 0.93 eV off (root mean square). Half of the valence offsets were within 0.38 eV, but 19 missed by over 1 eV, and the worst by 3.9 eV. Sorted afterwards, those with a face that is said to be made neutral by a partly filled plane, or with a warning of a field, did no better than predicting no change, and those with a gap of over 6 eV were about 1.2 eV off. The work and the dipole are unchecked. About a fifth of the library was added after this comparison: most of its magnets, ordered alloys and semimetals, every crystal of over 24 atoms, and those with Pr, Nd or a noble gas.", "properties": {"valence offset": {"bar": "missed, with a mean error in a change of 0.92 eV, against a bar of 0.35 and 1.76 for predicting no change", "least_change_taken_as_resolved": "0.95 eV"}, "conduction offset": {"bar": "missed, with a mean error in a change of 0.70 eV, against a bar of 0.35 and 1.42 for predicting no change", "least_change_taken_as_resolved": "0.95 eV"}}}, "known_limit": "Our DFT code often warns that a k-mesh, which is shifted off Γ, lacks the crystal's symmetry. For 107 bulk crystals with that warning, the HSE06 gaps were within 0.1 eV of VASP's. Its effect on the slabs is untested.", "warnings": ["Nothing tests how far the two crystals would react in time, or whether this interface could be grown. Other faces, endings or oxygen contents can give very different values."], "substrate": {"formula": "SiS2", "space_group": "Ibam", "lattice_lengths_A": [5.58, 9.494, 5.525], "face": "(100)", "cells_in_the_ending": 1, "outer_planes_before_relaxing": "S₂, Si₂ at 1.2 Å, S₂ at 2.3 Å, S₂ at 2.8 Å", "on_the_relaxed_bare_face": "each element's outermost atom lies at a depth of 0.0 Å for S and 1.2 Å for Si", "hse06_gap_eV": 3.88, "r2scan_rvv10_gap_without_spin_orbit_coupling_eV": 3.13, "spin_orbit_coupling_included": false, "bare_ionisation_energy_eV": 6.87, "bare_electron_affinity_eV": 3.0}, "film": {"formula": "GaSe", "space_group": "P-6m2", "lattice_lengths_A": [3.76, 3.76, 16.028], "face": "(0001)", "cells_in_the_ending": 1, "outer_planes_before_relaxing": "Se, Ga at 1.2 Å", "on_the_relaxed_bare_face": "each element's outermost atom lies at a depth of 0.0 Å for Se and 1.2 Å for Ga", "note": "The lattice lengths are the unstrained crystal's, and the bare levels the strained film's.", "hse06_gap_eV": 1.78, "r2scan_rvv10_gap_without_spin_orbit_coupling_eV": 1.39, "spin_orbit_coupling_included": true, "bare_ionisation_energy_eV": 5.36, "bare_electron_affinity_eV": 3.58}, "fit": "9 cells of GaSe(0001) on 2 of SiS₂(100), with [11-20] along [01-1], in 104.9 Å² and 228 atoms; the film is strained by −2.0% and −2.8% in the plane and +1.6% along its normal", "values": {"valence_offset_eV": 1.57, "conduction_offset_eV": -0.52, "work_of_separation_J_per_m2": 0.12, "shortest_distance_across_A": 3.6, "interface_dipole_eV": 0.06, "alignment": "straddling (type I), with the lower conduction edge in GaSe and the higher valence edge in GaSe"}, "standard_errors": {"valence_offset_eV": 0.01, "conduction_offset_eV": 0.01, "interface_dipole_eV": 0.01}, "definitions": {"valence_offset_eV": "The film's valence edge less the substrate's.", "conduction_offset_eV": "The film's conduction edge less the substrate's.", "work_of_separation_J_per_m2": "The energy to part the interface into two relaxed slabs, with the film still strained.", "shortest_distance_across_A": "The shortest distance between an atom of the substrate and one of the film.", "interface_dipole_eV": "How far joining raises the film's levels against the substrate's, from where a common vacuum level puts them.", "standard_errors": "Rough allowances for tied endings, a field in a slab, charge in r²SCAN's bands or a semimetal's gap on the k-mesh. They aren't statistical, and leave out the method's own error."}, "search": ["the learned potential PET-MAD, with D3's dispersion, relaxed 32 placings of 2 pairs of endings, and has a work of separation of 0.14 J/m² for this one", "SiS₂ ends, before relaxing and in one cell of its face, in S₂, Si₂ at 1.2 Å, S₂ at 2.3 Å, S₂ at 2.8 Å", "GaSe ends, before relaxing and in one cell of its face, in Se, Ga at 1.2 Å"], "other_endings": ["in the same DFT with GaSe ending in another arrangement of the same planes, which ranks 0.00 J/m² behind: valence offset +1.55 eV, conduction offset −0.54 eV, dipole +0.05 eV and work of separation 0.12 J/m², with a bare ionisation energy of 5.37 eV for GaSe and Se–S nearest across (its joined cell's furthest atom, of S, moved 0.16 Å)", "another pair of endings ties with the first, in this ranking or in the potential's alone, so its values could have come first"], "bonding": "shortest distance across 3.60 Å (Se–S, the film's atom first); contacts within 1.17 times their covalent radii and 0.7 Å of both atoms' shortest: none", "structure": {"cell_A": [[5.525, 9.494, 0.0], [-5.525, 9.494, 0.0], [0.0, 0.0, 64.8]], "symbols": "S S Si Si S S S S Si Si S S S S Si Si S S S S Si Si S S S S Si Si S S S S Si Si S S S S Si Si S S S S Si Si S S S S Si Si S S S S Si Si S S S S Si Si S S S S Si Si S S S S Si Si S S S S Si Si S S Se Ga Ga Se Se Ga Ga Se Se Ga Ga Se Se Ga Ga Se Se Ga Ga Se Se Ga Ga Se Se Ga Ga Se Se Ga Ga Se Se Ga Ga Se Se Ga Ga Se Se Ga Ga Se Se Ga Ga Se Se Ga Ga Se Se Ga Ga Se Se Ga Ga Se Se Ga Ga Se Se Ga Ga Se Se Ga Ga Se Se Ga Ga Se Se Ga Ga Se Se Ga Ga Se Se Ga Ga Se Se Ga Ga Se Se Ga Ga Se Se Ga Ga Se Se Ga Ga Se Se Ga Ga Se Se Ga Ga Se Se Ga Ga Se Se Ga Ga Se Se Ga Ga Se Se Ga Ga Se Se Ga Ga Se Se Ga Ga Se Se Ga Ga Se Se Ga Ga Se", "substrate_atoms": 84, "positions_from_the_learned_potential_A": [[2.78, 8.35, 6.53], [0.02, 1.13, 6.54], [-4.13, 9.48, 7.7], [-1.36, 9.48, 7.7], [-2.74, 10.62, 8.86], [0.02, 8.33, 8.85], [0.01, 3.62, 9.4], [2.77, 5.87, 9.4], [-1.37, 14.24, 10.57], [1.39, 4.74, 10.57], [0.01, 5.87, 11.74], [-2.75, 13.1, 11.74], [2.76, 8.37, 12.2], [-0.0, 1.13, 12.2], [-4.14, 9.49, 13.37], [-1.38, 9.49, 13.37], [-2.76, 10.62, 14.54], [-0.0, 8.37, 14.54], [-0.0, 3.62, 14.99], [2.76, 5.88, 14.99], [-1.38, 14.24, 16.16], [1.38, 4.75, 16.16], [-0.0, 5.88, 17.33], [-2.76, 13.11, 17.33], [2.76, 8.37, 17.78], [-0.0, 1.13, 17.78], [-4.14, 9.49, 18.95], [-1.38, 9.49, 18.95], [-2.76, 10.62, 20.12], [-0.0, 8.37, 20.12], [0.02, 3.6, 20.57], [2.78, 5.86, 20.56], [-1.36, 14.22, 21.72], [1.4, 4.73, 21.73], [0.02, 5.85, 22.91], [-2.74, 13.1, 22.91], [2.74, 8.32, 23.42], [0.02, 1.1, 23.38], [-4.11, 9.45, 24.51], [-1.35, 9.51, 24.59], [-2.79, 10.62, 25.71], [0.04, 17.74, 25.61], [-2.75, 8.35, 6.53], [0.02, 10.62, 6.54], [1.4, 9.48, 7.7], [4.16, 9.48, 7.7], [2.78, 10.62, 8.86], [0.02, 17.82, 8.85], [0.01, 13.12, 9.4], [-2.75, 5.87, 9.4], [-1.37, 4.74, 10.57], [1.39, 14.24, 10.57], [0.01, 15.36, 11.74], [2.77, 13.1, 11.74], [-2.76, 8.37, 12.2], [-0.0, 10.62, 12.2], [1.38, 9.49, 13.37], [4.14, 9.49, 13.37], [2.76, 10.62, 14.54], [-0.0, 17.86, 14.54], [-0.0, 13.11, 14.99], [-2.76, 5.88, 14.99], [-1.38, 4.75, 16.16], [1.38, 14.24, 16.16], [-0.0, 15.37, 17.33], [2.76, 13.11, 17.33], [-2.76, 8.37, 17.78], [-0.0, 10.62, 17.78], [1.38, 9.49, 18.95], [4.14, 9.49, 18.95], [2.76, 10.62, 20.12], [-0.0, 17.86, 20.12], [0.02, 13.08, 20.56], [-2.75, 5.86, 20.56], [-1.36, 4.73, 21.73], [1.4, 14.22, 21.72], [0.02, 15.34, 22.89], [2.78, 13.11, 22.91], [-2.68, 8.34, 23.4], [0.04, 10.69, 23.48], [1.41, 9.5, 24.6], [4.18, 9.43, 24.52], [2.85, 10.59, 25.73], [0.02, 8.39, 25.78], [3.61, 10.35, 58.27], [-0.08, 1.91, 57.07], [-0.08, 1.91, 54.63], [3.61, 10.35, 53.43], [-0.08, 18.79, 50.11], [3.6, 10.35, 48.91], [3.6, 10.35, 46.48], [-0.08, 18.8, 45.29], [3.61, 10.35, 41.97], [-0.07, 1.91, 40.77], [-0.08, 1.91, 38.34], [3.61, 10.35, 37.14], [-0.08, 18.79, 33.82], [3.6, 10.35, 32.63], [3.6, 10.35, 30.2], [-0.09, 18.81, 29.01], [-0.08, 4.02, 58.27], [1.76, 5.07, 57.07], [1.77, 5.07, 54.63], [-0.08, 4.02, 53.43], [-3.77, 12.46, 50.11], [-0.08, 4.02, 48.91], [-0.08, 4.02, 46.48], [-3.77, 12.47, 45.29], [-0.07, 4.02, 41.97], [1.77, 5.07, 40.77], [1.76, 5.07, 38.34], [-0.08, 4.02, 37.14], [-3.77, 12.46, 33.82], [-0.08, 4.02, 32.63], [-0.08, 4.02, 30.2], [-3.77, 12.46, 29.0], [1.76, 7.19, 58.27], [3.61, 8.23, 57.07], [3.61, 8.24, 54.63], [1.76, 7.19, 53.43], [-1.92, 15.63, 50.11], [1.76, 7.18, 48.91], [1.76, 7.19, 46.48], [-1.92, 15.63, 45.29], [1.77, 7.19, 41.97], [3.61, 8.24, 40.77], [3.61, 8.24, 38.34], [1.76, 7.19, 37.14], [-1.92, 15.63, 33.82], [1.76, 7.18, 32.63], [1.76, 7.18, 30.2], [-1.93, 15.63, 28.98], [-0.08, 16.68, 58.27], [-3.76, 8.23, 57.07], [-3.76, 8.24, 54.63], [-0.08, 16.68, 53.43], [1.76, 15.63, 50.11], [-0.08, 16.68, 48.91], [-0.08, 16.68, 46.48], [1.76, 15.63, 45.29], [-0.07, 16.68, 41.97], [-3.76, 8.24, 40.77], [-3.76, 8.24, 38.34], [-0.08, 16.68, 37.14], [1.76, 15.63, 33.82], [-0.08, 16.67, 32.62], [-0.09, 16.68, 30.18], [1.76, 15.63, 28.99], [-3.76, 10.35, 58.27], [-1.92, 11.4, 57.07], [-1.92, 11.4, 54.63], [-3.76, 10.35, 53.43], [-1.92, 9.3, 50.11], [-3.76, 10.35, 48.91], [-3.77, 10.35, 46.48], [-1.92, 9.3, 45.29], [-3.76, 10.35, 41.97], [-1.92, 11.4, 40.77], [-1.92, 11.4, 38.34], [-3.76, 10.35, 37.14], [-1.92, 9.3, 33.82], [-3.76, 10.35, 32.63], [-3.76, 10.35, 30.2], [-1.93, 9.29, 29.01], [-1.92, 13.52, 58.27], [-0.08, 14.56, 57.07], [-0.08, 14.56, 54.63], [-1.92, 13.52, 53.43], [-0.08, 12.46, 50.11], [-1.92, 13.51, 48.91], [-1.92, 13.52, 46.48], [-0.08, 12.47, 45.29], [-1.92, 13.52, 41.97], [-0.07, 14.57, 40.77], [-0.08, 14.56, 38.34], [-1.92, 13.52, 37.14], [-0.08, 12.46, 33.82], [-1.92, 13.51, 32.62], [-1.92, 13.52, 30.18], [-0.08, 12.46, 28.99], [1.76, 13.52, 58.27], [-1.92, 5.07, 57.07], [-1.92, 5.07, 54.63], [1.76, 13.52, 53.43], [3.6, 12.46, 50.11], [1.76, 13.51, 48.91], [1.76, 13.52, 46.48], [3.6, 12.47, 45.29], [1.77, 13.52, 41.97], [-1.92, 5.07, 40.77], [-1.92, 5.07, 38.34], [1.76, 13.52, 37.14], [3.6, 12.46, 33.82], [1.76, 13.51, 32.62], [1.75, 13.52, 30.18], [3.6, 12.47, 29.0], [-1.92, 7.19, 58.27], [-0.08, 8.23, 57.07], [-0.08, 8.24, 54.63], [-1.92, 7.19, 53.43], [-0.08, 6.13, 50.11], [-1.92, 7.18, 48.91], [-1.92, 7.19, 46.48], [-0.08, 6.14, 45.29], [-1.92, 7.19, 41.97], [-0.07, 8.24, 40.77], [-0.08, 8.24, 38.34], [-1.92, 7.19, 37.14], [-0.08, 6.13, 33.82], [-1.92, 7.18, 32.63], [-1.93, 7.18, 30.2], [-0.08, 6.13, 29.0], [-0.08, 10.35, 58.27], [1.76, 11.4, 57.07], [1.77, 11.4, 54.63], [-0.08, 10.35, 53.43], [1.76, 9.3, 50.11], [-0.08, 10.35, 48.91], [-0.08, 10.35, 46.48], [1.76, 9.3, 45.29], [-0.07, 10.35, 41.97], [1.77, 11.4, 40.77], [1.76, 11.4, 38.34], [-0.08, 10.35, 37.14], [1.76, 9.3, 33.82], [-0.08, 10.35, 32.63], [-0.09, 10.34, 30.2], [1.76, 9.3, 29.02]], "relaxed_positions_A": [[2.78, 8.35, 6.53], [0.02, 1.13, 6.54], [-4.13, 9.48, 7.7], [-1.36, 9.48, 7.7], [-2.74, 10.62, 8.86], [0.02, 8.33, 8.85], [0.01, 3.62, 9.4], [2.77, 5.87, 9.4], [-1.37, 14.24, 10.57], [1.39, 4.74, 10.57], [0.01, 5.87, 11.74], [-2.75, 13.1, 11.74], [2.76, 8.37, 12.2], [0.0, 1.13, 12.2], [-4.14, 9.49, 13.37], [-1.38, 9.49, 13.37], [-2.76, 10.62, 14.54], [0.0, 8.37, 14.54], [0.0, 3.62, 14.99], [2.76, 5.88, 14.99], [-1.38, 14.24, 16.16], [1.38, 4.75, 16.16], [0.0, 5.88, 17.33], [-2.76, 13.11, 17.33], [2.76, 8.37, 17.78], [0.0, 1.13, 17.78], [-4.14, 9.49, 18.95], [-1.38, 9.49, 18.95], [-2.76, 10.62, 20.12], [0.0, 8.37, 20.12], [0.02, 3.61, 20.56], [2.78, 5.86, 20.55], [-1.36, 14.22, 21.72], [1.4, 4.73, 21.73], [0.02, 5.85, 22.9], [-2.74, 13.11, 22.9], [2.74, 8.32, 23.4], [0.02, 1.11, 23.36], [-4.11, 9.45, 24.5], [-1.35, 9.51, 24.58], [-2.79, 10.62, 25.69], [0.04, 17.74, 25.6], [-2.75, 8.35, 6.53], [0.02, 10.62, 6.54], [1.4, 9.48, 7.7], [4.16, 9.48, 7.7], [2.78, 10.62, 8.86], [0.02, 17.82, 8.85], [0.01, 13.12, 9.4], [-2.75, 5.87, 9.4], [-1.37, 4.74, 10.57], [1.39, 14.24, 10.57], [0.01, 15.36, 11.74], [2.77, 13.1, 11.74], [-2.76, 8.37, 12.2], [0.0, 10.62, 12.2], [1.38, 9.49, 13.37], [4.14, 9.49, 13.37], [2.76, 10.62, 14.54], [0.0, 17.86, 14.54], [0.0, 13.11, 14.99], [-2.76, 5.88, 14.99], [-1.38, 4.75, 16.16], [1.38, 14.24, 16.16], [0.0, 15.37, 17.33], [2.76, 13.11, 17.33], [-2.76, 8.37, 17.78], [0.0, 10.62, 17.78], [1.38, 9.49, 18.95], [4.14, 9.49, 18.95], [2.76, 10.62, 20.12], [0.0, 17.86, 20.12], [0.02, 13.09, 20.55], [-2.75, 5.86, 20.55], [-1.36, 4.74, 21.73], [1.4, 14.22, 21.72], [0.02, 15.34, 22.89], [2.78, 13.11, 22.91], [-2.68, 8.34, 23.38], [0.04, 10.69, 23.46], [1.41, 9.5, 24.59], [4.18, 9.44, 24.51], [2.85, 10.6, 25.72], [0.02, 8.39, 25.76], [3.61, 10.35, 58.27], [-0.08, 1.91, 57.07], [-0.08, 1.91, 54.63], [3.61, 10.35, 53.43], [-0.08, 18.79, 50.12], [3.6, 10.35, 48.92], [3.6, 10.36, 46.49], [-0.08, 18.8, 45.29], [3.61, 10.36, 41.97], [-0.08, 1.91, 40.77], [-0.08, 1.91, 38.34], [3.61, 10.35, 37.15], [-0.08, 18.79, 33.83], [3.6, 10.35, 32.64], [3.59, 10.36, 30.21], [-0.09, 18.81, 29.03], [-0.08, 4.02, 58.27], [1.76, 5.07, 57.07], [1.76, 5.07, 54.63], [-0.08, 4.02, 53.43], [-3.77, 12.46, 50.12], [-0.08, 4.02, 48.92], [-0.08, 4.03, 46.49], [-3.77, 12.47, 45.29], [-0.08, 4.03, 41.97], [1.77, 5.08, 40.77], [1.76, 5.07, 38.34], [-0.08, 4.02, 37.15], [-3.77, 12.46, 33.83], [-0.08, 4.02, 32.63], [-0.08, 4.02, 30.2], [-3.77, 12.47, 29.0], [1.76, 7.19, 58.27], [3.6, 8.24, 57.07], [3.61, 8.24, 54.63], [1.76, 7.19, 53.43], [-1.92, 15.63, 50.12], [1.76, 7.18, 48.92], [1.76, 7.19, 46.49], [-1.92, 15.64, 45.29], [1.77, 7.19, 41.97], [3.61, 8.24, 40.77], [3.61, 8.24, 38.34], [1.76, 7.19, 37.15], [-1.92, 15.63, 33.83], [1.76, 7.18, 32.63], [1.76, 7.18, 30.2], [-1.93, 15.63, 28.99], [-0.08, 16.68, 58.27], [-3.76, 8.24, 57.07], [-3.76, 8.24, 54.63], [-0.08, 16.68, 53.43], [1.76, 15.63, 50.12], [-0.08, 16.68, 48.92], [-0.08, 16.68, 46.49], [1.76, 15.64, 45.29], [-0.08, 16.68, 41.97], [-3.76, 8.24, 40.77], [-3.76, 8.24, 38.34], [-0.08, 16.68, 37.15], [1.76, 15.63, 33.83], [-0.08, 16.68, 32.63], [-0.08, 16.68, 30.2], [1.76, 15.63, 28.99], [-3.76, 10.35, 58.27], [-1.92, 11.4, 57.07], [-1.92, 11.4, 54.63], [-3.76, 10.35, 53.43], [-1.92, 9.3, 50.12], [-3.77, 10.35, 48.92], [-3.77, 10.36, 46.49], [-1.92, 9.31, 45.29], [-3.76, 10.36, 41.97], [-1.92, 11.4, 40.77], [-1.92, 11.4, 38.34], [-3.76, 10.35, 37.15], [-1.92, 9.3, 33.83], [-3.77, 10.35, 32.63], [-3.76, 10.36, 30.21], [-1.93, 9.29, 29.02], [-1.92, 13.52, 58.27], [-0.08, 14.57, 57.07], [-0.08, 14.57, 54.63], [-1.92, 13.52, 53.43], [-0.08, 12.46, 50.12], [-1.92, 13.51, 48.92], [-1.92, 13.52, 46.49], [-0.08, 12.47, 45.29], [-1.92, 13.52, 41.97], [-0.08, 14.57, 40.77], [-0.08, 14.57, 38.34], [-1.92, 13.52, 37.15], [-0.08, 12.46, 33.83], [-1.92, 13.51, 32.62], [-1.92, 13.52, 30.19], [-0.08, 12.46, 28.99], [1.76, 13.52, 58.27], [-1.92, 5.07, 57.07], [-1.92, 5.07, 54.63], [1.76, 13.52, 53.43], [3.6, 12.46, 50.12], [1.76, 13.51, 48.92], [1.76, 13.52, 46.49], [3.6, 12.47, 45.29], [1.77, 13.52, 41.97], [-1.92, 5.08, 40.77], [-1.92, 5.07, 38.34], [1.76, 13.52, 37.15], [3.6, 12.46, 33.83], [1.76, 13.51, 32.63], [1.75, 13.52, 30.19], [3.6, 12.47, 29.01], [-1.92, 7.19, 58.27], [-0.08, 8.24, 57.07], [-0.08, 8.24, 54.63], [-1.92, 7.19, 53.43], [-0.08, 6.14, 50.12], [-1.92, 7.18, 48.92], [-1.92, 7.19, 46.49], [-0.08, 6.14, 45.29], [-1.92, 7.19, 41.97], [-0.08, 8.24, 40.77], [-0.08, 8.24, 38.34], [-1.92, 7.19, 37.15], [-0.08, 6.14, 33.83], [-1.93, 7.18, 32.63], [-1.93, 7.17, 30.21], [-0.08, 6.13, 29.0], [-0.08, 10.35, 58.27], [1.76, 11.4, 57.07], [1.76, 11.4, 54.63], [-0.08, 10.35, 53.43], [1.76, 9.3, 50.12], [-0.08, 10.35, 48.92], [-0.08, 10.36, 46.49], [1.76, 9.31, 45.29], [-0.08, 10.36, 41.97], [1.77, 11.4, 40.77], [1.76, 11.4, 38.34], [-0.08, 10.35, 37.15], [1.76, 9.3, 33.83], [-0.08, 10.35, 32.63], [-0.09, 10.35, 30.21], [1.76, 9.3, 29.02]], "largest_force_eV_per_A": 0.026}, "run_times": ["structure search with the learned potential PET-MAD and D3 (228 atoms): 309 s on 16 vCPUs (AMD EPYC).", "r²SCAN+rVV10 potentials and edges of a bulk crystal in our DFT code, 2 runs (6 to 8 atoms): 4 to 5 s each on 16 vCPUs (AMD EPYC).", "HSE06 band edges of a bulk crystal in our DFT code, 2 runs (6 to 8 atoms): 7 to 9 s each on 16 vCPUs (AMD EPYC).", "r²SCAN+rVV10 relaxation of a slab in our DFT code, 5 runs (84 to 228 atoms): 59 to 651 s each on 16 vCPUs (AMD EPYC, Intel Xeon).", "r²SCAN+rVV10 single point of a slab in our DFT code, 5 runs (84 to 228 atoms): 41 to 432 s each on 16 vCPUs (Intel Xeon)."]}